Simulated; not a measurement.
{"title": "Ordered monolayers of R–C≡CH (R = phenyl) on Si(111), with one H on each top Si atom", "method": "Plane-wave PAW DFT in VASP 6.6.1, at 0 K with no vibrations. rev-vdW-DF2 relaxed the structures, and r²SCAN+rVV10, optB88-vdW and BEEF-vdW are single points on those. The three vdW-DFs use VASP's recommended PAW datasets at 500 eV, and r²SCAN+rVV10 harder ones at 600 eV. The single points have real-space projectors, a dipole correction and on a metal a finer mesh of k-points than the relaxations. Smearing is Gaussian, of 0.15 eV on a metal and otherwise 0.03, and energies are extrapolated to none. At each density, rigid molecules with extended chains were packed from random starts, the learned potential PET-MAD-S with D3 relaxed and varied the best of those, and DFT relaxed the lowest few. The free molecule is the lowest of up to four conformers, with its chain extended.", "known_errors": "This kind of calculation missed our marks against measured monolayers, each of which was compared at its measured density, or else at the one with the lowest energy per molecule. For 33 layers the change of work function was off by 0.5 to 0.6 eV (69 to 87%, by the functional), mostly too negative, which is about as poor as guessing one value. Only 8 of those were measured from a clean face, and there rev-vdW-DF2 was off by 0.4 eV (56%). The tilts of 22 were off by 23° (109%), mostly too large. The thicknesses of 13 were off by 18%, and the densities of 18 by 19%, both mostly too small. The energies are unchecked. A second, harder search of 55 random layers found a packing over 0.1 eV lower for 3 of them, by up to 0.3 eV (16%). It moved their changes of work function, which depend strongly on the packing, by about 0.14 eV (12%) on average, and by up to 1.6 eV. Finer k-points moved 16 layers' energies by at most 0.02 eV (0.3% on average). The layer is a perfect crystal with at most three molecules in its cell, on a flat face. So small a cell can space the heads unevenly, which overstates a layer's crowding. A real layer has disordered chains, domains and pinholes, and may rebuild the face, as thiolates do on Cu, Ag and Au by binding adatoms. The search started from the stated form of the head, with acidic protons free to move, so another form may be lower. No barrier to forming the layer, or to its falling apart, was calculated. The energies leave out the entropy that a gas loses on binding, and any solvent, so they don't by themselves say which density forms. ", "face": {"name": "Si(111), with one H on each top Si atom", "made": "The slab was cut from the bulk crystal, with 3 bilayers and an H-capped back. The lowest bilayer and its H are held. It keeps the lattice constants of r²SCAN+rVV10, and was relaxed again in each layer's own cell."}, "molecule": {"formula": "C₈H₆", "smiles": "C#Cc1ccccc1", "R": "phenyl"}, "equation": "Si–H* + R–C≡CH → Si–CH=CHR*", "notation": "* marks what is on the face, and a negative energy is downhill from the clean face and the gas. A tilt is from the face's normal, and the thickness runs from the clean face's highest atom to each molecule's highest, both other than H, and is averaged over the cell's molecules. The change of work function is that of the vacuum level over the face, against that under the slab. It leaves out band bending.", "layers": [{"molecules_per_nm²": 5.21, "area_per_molecule_Å²": 19.2, "molecules_in_the_cell": 2, "k_points": "3×3", "energy_of_the_equation_per_molecule_eV": {"rev-vdW-DF2": -2.3, "r²SCAN+rVV10": -2.42, "optB88-vdW": -2.44, "BEEF-vdW": -1.87}, "energy_per_area_in_rev-vdW-DF2_eV_per_nm²": -12.0, "change_of_work_function_eV": {"rev-vdW-DF2": -1.15, "r²SCAN+rVV10": -1.18, "optB88-vdW": -1.15, "BEEF-vdW": -1.17}, "tilt_of_each_tail_degrees": [8, 16], "thickness_Å": 6.9, "each_molecule's_bonds_to_the_face_Å": ["C–Si 1.87", "C–Si 1.87"], "packings_relaxed_with_the_potential": 62, "DFT's_other_packings_above_it_eV_per_molecule": [0.0, 0.04]}, {"molecules_per_nm²": 3.91, "area_per_molecule_Å²": 25.6, "molecules_in_the_cell": 2, "k_points": "2×3", "energy_of_the_equation_per_molecule_eV": {"rev-vdW-DF2": -2.47, "r²SCAN+rVV10": -2.58, "optB88-vdW": -2.58, "BEEF-vdW": -2.26}, "energy_per_area_in_rev-vdW-DF2_eV_per_nm²": -9.7, "change_of_work_function_eV": {"rev-vdW-DF2": -0.93, "r²SCAN+rVV10": -0.94, "optB88-vdW": -0.93, "BEEF-vdW": -0.92}, "tilt_of_each_tail_degrees": [6, 6], "thickness_Å": 6.9, "each_molecule's_bonds_to_the_face_Å": ["C–Si 1.87", "C–Si 1.87"], "packings_relaxed_with_the_potential": 73, "DFT's_other_packings_above_it_eV_per_molecule": [0.03, 0.06]}, {"molecules_per_nm²": 3.13, "area_per_molecule_Å²": 32.0, "molecules_in_the_cell": 2, "k_points": "2×3", "energy_of_the_equation_per_molecule_eV": {"rev-vdW-DF2": -2.36, "r²SCAN+rVV10": -2.47, "optB88-vdW": -2.45, "BEEF-vdW": -2.17}, "energy_per_area_in_rev-vdW-DF2_eV_per_nm²": -7.4, "change_of_work_function_eV": {"rev-vdW-DF2": -0.81, "r²SCAN+rVV10": -0.83, "optB88-vdW": -0.81, "BEEF-vdW": -0.8}, "tilt_of_each_tail_degrees": [4, 4], "thickness_Å": 7.0, "each_molecule's_bonds_to_the_face_Å": ["C–Si 1.87", "C–Si 1.87"], "packings_relaxed_with_the_potential": 61, "DFT's_other_packings_above_it_eV_per_molecule": [0.02, 0.03]}], "between_the_densities": {"molecules_per_nm²_with_the_lowest_energy_per_molecule": {"rev-vdW-DF2": 3.91, "r²SCAN+rVV10": 3.91, "optB88-vdW": 3.91, "BEEF-vdW": 3.91}, "one_density_is_within_0.05_eV_of_the_lowest_in_every_method": true, "energy_of_each_added_molecule_eV": {"from 3.13 to 3.91 per nm²": {"rev-vdW-DF2": -2.9, "r²SCAN+rVV10": -3.0, "optB88-vdW": -3.1, "BEEF-vdW": -2.6}, "from 3.91 to 5.21 per nm²": {"rev-vdW-DF2": -1.8, "r²SCAN+rVV10": -2.0, "optB88-vdW": -2.0, "BEEF-vdW": -0.7}}, "note": "An added molecule's energy is a small difference between two layers, which magnifies their errors several times."}, "structure_of_one_layer": {"molecules_per_nm²": 3.91, "cell_Å": [[-3.844, 6.657, 0.0], [-5.766, -3.329, 0.0], [0.0, 0.0, 36.0]], "atoms_Å": ["Si -5.77 1.11 2.50 held", "H -5.77 1.11 1.00 held", "Si -1.92 3.33 3.28 held", "Si -3.84 0.00 5.63", "Si -5.76 -1.11 6.42", "Si -1.93 -1.09 8.78", "Si -3.83 -2.21 9.59", "Si -3.84 -2.22 2.50 held", "H -3.84 -2.22 1.00 held", "Si 0.00 0.00 3.28 held", "Si -5.77 3.33 5.64", "Si -7.69 2.22 6.44", "Si -3.85 2.21 8.81", "Si -5.77 1.09 9.56", "H -5.79 1.05 11.07", "Si -1.92 1.11 2.50 held", "H -1.92 1.11 1.00 held", "Si -3.84 0.00 3.28 held", "Si 0.00 -0.00 5.63", "Si -1.92 -1.10 6.42", "Si -7.70 2.22 8.81", "Si -3.87 4.44 9.56", "H -3.90 4.45 11.07", "Si -3.84 4.44 2.50 held", "H -3.84 4.44 1.00 held", "Si -5.77 3.33 3.28 held", "Si -1.92 3.33 5.64", "Si -3.84 2.22 6.44", "Si -5.76 -1.12 8.78", "Si -1.91 1.12 9.60", "C -3.82 -2.16 11.46", "C -3.88 -3.26 12.24", "C -3.93 -3.32 13.71", "C -4.32 -4.53 14.32", "C -4.43 -4.63 15.70", "C -4.13 -3.53 16.51", "C -3.72 -2.32 15.92", "C -3.62 -2.22 14.53", "H -3.79 -1.17 11.94", "H -3.93 -4.25 11.76", "H -4.54 -5.39 13.69", "H -4.74 -5.58 16.15", "H -4.21 -3.60 17.59", "H -3.47 -1.46 16.54", "H -3.29 -1.27 14.09", "C -1.86 1.11 11.47", "C -2.85 1.62 12.24", "C -2.92 1.61 13.71", "C -4.17 1.89 14.31", "C -4.32 1.85 15.70", "C -3.22 1.56 16.51", "C -1.97 1.30 15.92", "C -1.82 1.33 14.54", "H -0.99 0.65 11.95", "H -3.73 2.06 11.76", "H -5.03 2.12 13.68", "H -5.30 2.06 16.14", "H -3.33 1.53 17.59", "H -1.10 1.09 16.55", "H -0.84 1.14 14.10"]}, "run_times": ["rev-vdW-DF2 relaxation of a molecule in VASP, with the learned potential PET-MAD-S choosing the steps (14 atoms): 182 s on 32 vCPUs (AMD EPYC).", "single points of a molecule in VASP, in rev-vdW-DF2, optB88-vdW, BEEF-vdW (14 atoms): 249 s on 32 vCPUs (AMD EPYC).", "single points of a molecule in VASP, in r²SCAN+rVV10 (14 atoms): 200 s on 32 vCPUs (AMD EPYC).", "search over packings with the learned potential PET-MAD-S and D3, 3 runs (52 to 68 atoms): 302 to 432 s each on 32 vCPUs (AMD EPYC, Intel Xeon).", "rev-vdW-DF2 relaxation in VASP, with the learned potential PET-MAD-S choosing the steps, 9 runs (52 to 68 atoms): 213 to 1,108 s each on 32 vCPUs (AMD EPYC, Intel Xeon).", "rev-vdW-DF2 relaxation in VASP, with the learned potential PET-MAD-S choosing the steps, 7 runs (24 to 40 atoms): 157 to 319 s each on 16 vCPUs (AMD EPYC, Intel Xeon).", "single points in VASP, in rev-vdW-DF2, optB88-vdW, BEEF-vdW, 3 runs (52 to 68 atoms): 220 to 304 s each on 32 vCPUs (AMD EPYC).", "single points in VASP, in r²SCAN+rVV10, 6 runs (24 to 68 atoms): 136 to 308 s each on 32 vCPUs (AMD EPYC, Intel Xeon).", "single points in VASP, in rev-vdW-DF2, with spin, 3 runs (52 to 68 atoms): 148 to 257 s each on 32 vCPUs (AMD EPYC, Intel Xeon).", "single points in VASP, in rev-vdW-DF2, optB88-vdW, BEEF-vdW, 3 runs (24 to 40 atoms): 226 to 388 s each on 16 vCPUs (AMD EPYC, Intel Xeon)."]}